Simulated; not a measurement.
{"formula": "SrGe2O5", "space_group": "P-1", "property": "band gap", "method": {"name": "HSE06, without phonons or spin–orbit coupling, but for the values that name the coupling", "program": "dft"}, "notes": ["HSE06's band edges were sought on its k-mesh, at points where the ground state's bands lie at or near their edges, and where its own levels pointed to a narrower gap. So a place that symmetry doesn't fix is usually taken from those bands, and is only rough.", "Coordinates of k are in the reciprocal axes of the conventional cell."], "values": {"band_gap_eV": 4.34, "gap_type": "indirect", "valence_top_at": "near k = (0.14, 0.18, −0.15)", "conduction_bottom_at": "Γ", "least_direct_gap_eV": 4.39, "least_direct_gap_at": "Γ", "band_gap_with_spin_orbit_eV": 4.34}, "structure": {"cell": {"a": 5.565, "b": 5.632, "c": 6.936, "alpha": 105.64, "beta": 101.31, "gamma": 106.67}, "sites": [["Sr", "2i", 0.3459, 0.6777, 0.2216], ["Ge", "1a", 0, 0, 0], ["Ge", "1b", 0, 0, 0.5], ["Ge", "2i", 0.3018, 0.6818, 0.7314], ["O", "2i", 0.0385, 0.9141, 0.2362], ["O", "2i", 0.0797, 0.695, 0.8798], ["O", "2i", 0.2444, 0.3592, 0.5698], ["O", "2i", 0.2899, 0.8852, 0.5803], ["O", "2i", 0.3885, 0.2244, 0.0834]], "relaxed_in": "r²SCAN", "starting_structure": "a guess, made by putting other elements into another crystal's structure, and relaxing or resizing it with learned potentials"}, "ground_state": {"method": "r²SCAN", "program": "dft", "energy_above_hull_meV_per_atom": 10, "band_gap_eV": 3.21, "magnetic_order": "none"}, "notes_on_the_results": {"notes": ["Spin–orbit coupling doesn't change the gap in r²SCAN on this structure, and so is taken not to change HSE06's."], "on_the_method": {"known_error": "In our tests on crystals other than halides to which it gave 4 to 6 eV, HSE06 missed 14 measured band gaps by 0.4 eV on average, nearly always too narrow, and 28 edges of absorption by as much, either way."}}, "run_times": {"this_property": ["HSE06 single point with band energies (16 atoms, 36 k-points, bands at 7 k-points): 17 s on 16 vCPUs (AMD EPYC).", "r²SCAN+SOC single point with band energies (16 atoms, 48 k-points, with a search for the band edges over many further k-points): 14 s on 16 vCPUs (AMD EPYC).", "Together these used 8.3 vCPU-minutes.", "Of these, the runs added for a study of the band edges with spin–orbit coupling (methods run: r²SCAN+SOC) used 3.7 vCPU-minutes.", "A calculation may also rest on runs that weren't added for it."]}}